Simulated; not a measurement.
{"formula": "Ba4Ir3TaO12", "space_group": "R-3m", "property": "infrared spectrum", "method": {"name": "r²SCAN, from the harmonic vibrations at Γ and the Born charges", "program": "dft", "known_error": "In our tests of r²SCAN on 200 measured infrared and Raman lines of 41 crystals, half of the frequencies were within 1.6% and nine in ten within 7%, soft ones worst, but no intensity was compared with a measurement."}, "notes": ["By symmetry, the optical modes are 7A1g + 9Eg, seen in Raman spectra alone; 8A2u + 10Eu, seen in infrared spectra alone; and 2A1u + 2A2g, seen in neither.", "Only a few kinds of bond are examined in naming a mode's motion, so it may also stretch others.", "The lines are at their harmonic, transverse frequencies. Stability away from Γ wasn't calculated. Intensities are areas, averaged over directions and for a mole of the formula as it's written. A relative one has the largest as 100, and is null where symmetry forbids the line. Brackets give the direction of the field that is absorbed. Only the main shares of the kinetic energy are given.", "The values leave out spin–orbit coupling."], "caution": "The crystal's structure or ground state is in some doubt; see the notes after the results.", "values": {"infrared_active_lines": 18, "strongest_line_cm-1": 558, "its_intensity_km_per_mol": 6223, "total_intensity_km_per_mol": 23028, "highest_polar_longitudinal_frequency_cm-1": 735, "lines": [{"frequency_cm-1": 77, "symmetry": "A2u (∥ c)", "relative_intensity": 5, "raman_active": false, "kinetic_energy": "Ba 73%, Ir 20%"}, {"frequency_cm-1": 78, "symmetry": "Eg", "relative_intensity": null, "raman_active": true, "kinetic_energy": "Ba 44%, Ir 29%, O 27%"}, {"frequency_cm-1": 81, "symmetry": "Eu (⊥ c)", "relative_intensity": 0, "raman_active": false, "kinetic_energy": "Ba 70%"}, {"frequency_cm-1": 91, "symmetry": "A1g", "relative_intensity": null, "raman_active": true, "kinetic_energy": "Ba 100%"}, {"frequency_cm-1": 99, "symmetry": "A2u (∥ c)", "relative_intensity": 2, "raman_active": false, "kinetic_energy": "Ba 85%"}, {"frequency_cm-1": 105, "symmetry": "Eg", "relative_intensity": null, "raman_active": true, "kinetic_energy": "Ba 81%, O 16%"}, {"frequency_cm-1": 105, "symmetry": "A1g", "relative_intensity": null, "raman_active": true, "kinetic_energy": "Ba 99%"}, {"frequency_cm-1": 115, "symmetry": "Eu (⊥ c)", "relative_intensity": 16, "raman_active": false, "kinetic_energy": "Ba 63%, Ir 30%"}, {"frequency_cm-1": 121, "symmetry": "A2g", "relative_intensity": null, "raman_active": false, "kinetic_energy": "O 100%"}, {"frequency_cm-1": 122, "symmetry": "Eg", "relative_intensity": null, "raman_active": true, "kinetic_energy": "Ba 71%, O 15%"}, {"frequency_cm-1": 126, "symmetry": "Eu (⊥ c)", "relative_intensity": 0, "raman_active": false, "kinetic_energy": "Ir 43%, Ba 28%, O 18%"}, {"frequency_cm-1": 164, "symmetry": "Eg", "relative_intensity": null, "raman_active": true, "kinetic_energy": "O 66%, Ir 30%"}, {"frequency_cm-1": 175, "symmetry": "A2u (∥ c)", "relative_intensity": 0, "raman_active": false, "kinetic_energy": "Ta 50%, Ir 29%, O 16%"}, {"frequency_cm-1": 207, "symmetry": "A1g", "relative_intensity": null, "raman_active": true, "kinetic_energy": "Ir 89%"}, {"frequency_cm-1": 208, "symmetry": "Eu (⊥ c)", "relative_intensity": 2, "raman_active": false, "kinetic_energy": "Ir 47%, Ta 45%"}, {"frequency_cm-1": 219, "symmetry": "A2u (∥ c)", "relative_intensity": 27, "raman_active": false, "kinetic_energy": "Ir 71%, Ta 18%"}, {"frequency_cm-1": 249, "symmetry": "A1u", "relative_intensity": null, "raman_active": false, "kinetic_energy": "O 100%"}, {"frequency_cm-1": 255, "symmetry": "Eu (⊥ c)", "relative_intensity": 9, "raman_active": false, "kinetic_energy": "O 90%"}, {"frequency_cm-1": 259, "symmetry": "A2g", "relative_intensity": null, "raman_active": false, "kinetic_energy": "O 100%"}, {"frequency_cm-1": 286, "symmetry": "Eg", "relative_intensity": null, "raman_active": true, "kinetic_energy": "O 87%"}, {"frequency_cm-1": 299, "symmetry": "Eu (⊥ c)", "relative_intensity": 14, "raman_active": false, "kinetic_energy": "O 89%"}, {"frequency_cm-1": 340, "symmetry": "A1u", "relative_intensity": null, "raman_active": false, "kinetic_energy": "O 100%"}, {"frequency_cm-1": 344, "symmetry": "A2u (∥ c)", "relative_intensity": 22, "raman_active": false, "kinetic_energy": "O 82%"}, {"frequency_cm-1": 345, "symmetry": "Eu (⊥ c)", "relative_intensity": 19, "raman_active": false, "kinetic_energy": "O 91%"}, {"frequency_cm-1": 375, "symmetry": "Eg", "relative_intensity": null, "raman_active": true, "kinetic_energy": "O 99%"}, {"frequency_cm-1": 380, "symmetry": "A1g", "relative_intensity": null, "raman_active": true, "kinetic_energy": "O 99%"}, {"frequency_cm-1": 436, "symmetry": "Eu (⊥ c)", "relative_intensity": 0, "raman_active": false, "kinetic_energy": "O 92%", "motion": "stretches Ir–O"}, {"frequency_cm-1": 459, "symmetry": "Eg", "relative_intensity": null, "raman_active": true, "kinetic_energy": "O 93%", "motion": "stretches Ir–O"}, {"frequency_cm-1": 476, "symmetry": "A2u (∥ c)", "relative_intensity": 46, "raman_active": false, "kinetic_energy": "O 86%", "motion": "stretches Ir–O"}, {"frequency_cm-1": 511, "symmetry": "A1g", "relative_intensity": null, "raman_active": true, "kinetic_energy": "O 92%", "motion": "stretches Ir–O"}, {"frequency_cm-1": 558, "symmetry": "Eu (⊥ c)", "relative_intensity": 100, "raman_active": false, "kinetic_energy": "O 89%", "motion": "stretches Ir–O"}, {"frequency_cm-1": 601, "symmetry": "Eg", "relative_intensity": null, "raman_active": true, "kinetic_energy": "O 97%", "motion": "stretches Ir–O"}, {"frequency_cm-1": 604, "symmetry": "A2u (∥ c)", "relative_intensity": 13, "raman_active": false, "kinetic_energy": "O 87%", "motion": "stretches Ir–O"}, {"frequency_cm-1": 637, "symmetry": "Eu (⊥ c)", "relative_intensity": 27, "raman_active": false, "kinetic_energy": "O 99%", "motion": "stretches Ir–O and Ta–O"}, {"frequency_cm-1": 650, "symmetry": "A1g", "relative_intensity": null, "raman_active": true, "kinetic_energy": "O 99%", "motion": "stretches Ir–O"}, {"frequency_cm-1": 650, "symmetry": "A2u (∥ c)", "relative_intensity": 65, "raman_active": false, "kinetic_energy": "O 98%", "motion": "stretches Ir–O and Ta–O"}, {"frequency_cm-1": 680, "symmetry": "Eg", "relative_intensity": null, "raman_active": true, "kinetic_energy": "O 100%", "motion": "stretches Ir–O and Ta–O"}, {"frequency_cm-1": 825, "symmetry": "A1g", "relative_intensity": null, "raman_active": true, "kinetic_energy": "O 99%", "motion": "stretches Ir–O and Ta–O"}]}, "structure": {"cell": {"a": 5.784, "c": 28.613}, "sites": [["Ba", "6c", 0, 0, 0.2145], ["Ba", "6c", 0, 0, 0.3706], ["Ir", "3a", 0, 0, 0], ["Ir", "6c", 0, 0, 0.0877], ["Ta", "3b", 0, 0, 0.5], ["O", "18h", 0.1598, 0.8402, 0.9563], ["O", "18h", 0.1632, 0.8368, 0.5394]], "relaxed_in": "r²SCAN", "starting_structure": "a guess, made by putting other elements into another crystal's structure, and relaxing or resizing it with learned potentials"}, "ground_state": {"method": "r²SCAN", "program": "dft", "energy_above_hull_meV_per_atom": 0, "magnetic_order": "none"}, "notes_on_the_results": {"notes": ["The Born charges, as means over directions and each element's atoms, are 3.01 for Ba, 2.31 for Ir, 9.93 for Ta and −2.41 for O. A line's dipole needn't follow from the mean Born charges, since their principal values run from 2.03 to 3.50 for Ba, from −0.91 to 9.94 for Ir, from 8.51 to 12.78 for Ta and from −6.19 to −1.05 for O.", "The remaining notes are on the crystal's structure and ground state.", "In r²SCAN, a gap as narrow as this crystal's is often half the real one, or less."]}, "run_times": {"this_property": ["r²SCAN DFPT Γ-point phonons, permittivity and Born charges with their ground state (20 atoms, 196 k-points, further k-points of its own for the field's response): 2.4 min on 16 vCPUs (Intel Xeon)."]}}